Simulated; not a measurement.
{"formula": "Rb2MgP2Se6", "space_group": "P2_1/c", "property": "orbital make-up of the electronic states", "method": {"name": "r²SCAN+rVV10, with Löwdin's projections of the states", "program": "our DFT code", "known_error": "In our tests on 61 crystals, our DFT code and VASP agreed within 0.05 eV on a centre and 1 point on a share nine times in ten, but another choice of orbitals often changes a share by 10 to 60% of itself, and typically moves a centre by 0.1 eV, or by 0.3 for an early metal's d and 0.7 for a metal's p."}, "notes": ["Our DFT code projects the states on free atoms' orbitals, made orthogonal by Löwdin's method, and our own script averages over energy, so counts and shares are approximate.", "A shell's centre is the mean energy of the middle 80% of its filled states, over all its element's atoms, and its marks are the means around their 10% and 90% points. Its count includes its share of the bonds, so a formally empty shell has one too.", "Energies are from the valence-band top, and states are counted down to −17 eV. A shell may have gaps between its marks, so its centre is a mean and needn't be a level. Weight in a distant band can pull a mark far out, and the centre too.", "The shares of the highest filled and the lowest empty state are means over any states that are degenerate with them. Those within 0.3 eV can differ, since a flatter band nearby can outweigh that state.", "These states are calculated without spin–orbit coupling, which would split Rb 4p and Se 4p.", "The remaining notes are on the crystal's structure and ground state.", "The gap in r²SCAN+rVV10 is typically 20 to 30% too narrow, by our tests."], "caution": "Some of these results are doubtful; see the notes after them.", "structure": {"cell": {"a": 6.491, "b": 12.678, "c": 9.267, "beta": 124.54}, "sites": [["Rb", "4e", 0.2875, 0.1786, 0.5222], ["Mg", "2a", 0, 0, 0], ["P", "4e", 0.3485, 0.5393, 0.3747], ["Se", "4e", 0.0435, 0.0748, 0.7413], ["Se", "4e", 0.2294, 0.6746, 0.4561], ["Se", "4e", 0.4658, 0.0744, 0.2549]], "relaxed_in": "r²SCAN+rVV10", "starting_structure": "a guess, made by putting other elements into another crystal's structure, and relaxing or resizing it with learned potentials"}, "values": {"filled_shells": {"Rb 4p": {"electrons_per_atom": 6.0, "centre_eV": -10.58, "lower_mark_eV": -10.6, "upper_mark_eV": -10.5}, "P 3p": {"electrons_per_atom": 3.0, "centre_eV": null, "lower_mark_eV": null, "upper_mark_eV": -2.8}, "Se 4p": {"electrons_per_atom": 4.7, "centre_eV": -2.06, "lower_mark_eV": -5.4, "upper_mark_eV": -0.5}}, "shares_within_0.3_eV_of_the_valence_band_top_percent": {"Se 4p": 97, "P 3p": 1, "the rest": 2}, "shares_within_0.3_eV_of_the_conduction_band_bottom_percent": {"Se 4p": 51, "P 3p": 8, "the rest": 42}, "shares_of_the_highest_filled_state_percent": {"Se 4p": 98, "P 3p": 1, "the rest": 1}, "shares_of_the_lowest_empty_state_percent": {"Se 4p": 50, "P 3p": 4, "the rest": 46}}, "ground_state": {"method": "r²SCAN+rVV10", "program": "our DFT code", "energy_above_hull_meV_per_atom": 0, "magnetic_order": "none"}, "notes_on_the_results": {"notes": ["Part of P 3p lies far down, among the s bands, which pull its lower mark down to −12.9 eV, and can pull its centre too, which comes out at −6.52 eV, so neither is given as a value.", "The highest energy at which Rb 4p holds most of the states is −10.47 eV, and the next band begins 0.35 eV above that.", "The rest of the states lies in shells that aren't named, such as most elements' outer s, or in no orbital, as between the atoms. At the conduction-band bottom it is so large that the named shells are a poor description. Most metals' empty p shells aren't projected on, so their neighbours' counts and shares take in part of that weight."]}, "run_times": {"this_property": ["Our DFT code, r²SCAN+rVV10 single point with density of states (22 atoms, 48 k-points, 360-point k-mesh for the density of states): 2.2 min on 16 vCPUs (Intel Xeon)."]}}